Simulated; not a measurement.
{"material": "Fm-3m PbTe(100) on I4/mmm Ba₂ZrO₄(001)", "family": "junctions of semiconductors and insulators", "design": {"substrate": "Ba2ZrO4", "film": "PbTe", "fit": 1}, "method": "One abrupt interface between two stoichiometric slabs in vacuum, at 0 K, with the film strained to the substrate. Indices are on the axes of each space group's standard setting. Each crystal was relaxed beforehand in r²SCAN+rVV10 in VASP. The learned potential PET-MAD ranked its faces and endings, and with D3 chose the arrangement, and but for magnetic metals and some other magnets set the film's thinning and inner displacements and each slab's far face, which DFT holds as they are. r²SCAN+rVV10 in our DFT code (PAW, 480 eV, dipole correction) relaxed up to 6 Å on each side of the interface, and the same atoms of each slab alone, for up to three pairs of endings. The values are those of the pair with the highest work of separation less the cost of its two cuts, which is the potential's less what the bare slabs gain in DFT. Band edges are those of the unstrained bulk crystals in HSE06, plus any spin–orbit shift, lined up by the atoms' potentials in each slab's middle, and followed to the interface along any field there. The spin–orbit shifts of PbTe are HSE06's own, on that build. They're how far the whole zone's edges move, against the mean potential, when the coupling is turned on. The spin–orbit shifts of Ba₂ZrO₄ are from r²SCAN in VASP.", "check_against_measurements": {"summary": "The valence offsets were compared with published measurements on 103 pairs, whatever face was measured, and the conduction offsets on 40, many of them derived from measured gaps. They were 0.91 and 0.93 eV off (root mean square). Half of the valence offsets were within 0.38 eV, but 19 missed by over 1 eV, and the worst by 3.9 eV. Sorted afterwards, those with a face that is said to be made neutral by a partly filled plane, or with a warning of a field, did no better than predicting no change, and those with a gap of over 6 eV were about 1.2 eV off. The work and the dipole are unchecked. About a fifth of the library was added after this comparison: most of its magnets, ordered alloys and semimetals, every crystal of over 24 atoms, and those with Pr, Nd or a noble gas.", "properties": {"valence offset": {"bar": "missed, with a mean error in a change of 0.92 eV, against a bar of 0.35 and 1.76 for predicting no change", "least_change_taken_as_resolved": "0.95 eV"}, "conduction offset": {"bar": "missed, with a mean error in a change of 0.70 eV, against a bar of 0.35 and 1.42 for predicting no change", "least_change_taken_as_resolved": "0.95 eV"}}}, "known_limit": "Our DFT code often warns that a k-mesh, which is shifted off Γ, lacks the crystal's symmetry. For 107 bulk crystals with that warning, the HSE06 gaps were within 0.1 eV of VASP's. Its effect on the slabs is untested.", "warnings": ["Nothing tests how far the two crystals would react in time, or whether this interface could be grown. Other faces, endings or oxygen contents can give very different values."], "caution": "Some of these results are doubtful; see the notes after them.", "substrate": {"formula": "Ba2ZrO4", "space_group": "I4/mmm", "lattice_lengths_A": [4.182, 4.182, 13.431], "face": "(001)", "cells_in_the_ending": 1, "outer_planes_before_relaxing": "BaO, ZrO₂ at 2.1 Å", "on_the_relaxed_bare_face": "each element's outermost atom lies at a depth of 0.0 Å for O, 0.1 Å for Ba and 2.1 Å for Zr", "hse06_gap_eV": 4.61, "r2scan_rvv10_gap_without_spin_orbit_coupling_eV": 3.61, "spin_orbit_coupling_included": true, "bare_ionisation_energy_eV": 4.77, "bare_electron_affinity_eV": 0.16}, "film": {"formula": "PbTe", "space_group": "Fm-3m", "lattice_lengths_A": [6.508, 6.508, 6.508], "face": "(100)", "cells_in_the_ending": 1, "outer_planes_before_relaxing": "PbTe, PbTe at 3.3 Å", "on_the_relaxed_bare_face": "each element's outermost atom lies at a depth of 0.0 Å for Te and 0.2 Å for Pb", "note": "The lattice lengths are the unstrained crystal's, and the bare levels the strained film's.", "hse06_gap_eV": 0.2, "r2scan_rvv10_gap_without_spin_orbit_coupling_eV": 1.03, "spin_orbit_coupling_included": true, "bare_ionisation_energy_eV": 4.76, "bare_electron_affinity_eV": 4.55}, "fit": "4 cells of PbTe(100) on 5 of Ba₂ZrO₄(001), with [01-1] along [2-10], in 87.4 Å² and 161 atoms; the film is strained by +1.6% and +1.6% in the plane and +0.0% along its normal", "values": {"valence_offset_eV": 1.99, "conduction_offset_eV": -2.41, "work_of_separation_J_per_m2": 0.53, "shortest_distance_across_A": 2.36, "interface_dipole_eV": 1.98, "alignment": "straddling (type I), with the lower conduction edge in PbTe and the higher valence edge in PbTe"}, "standard_errors": {}, "definitions": {"valence_offset_eV": "The film's valence edge less the substrate's.", "conduction_offset_eV": "The film's conduction edge less the substrate's.", "work_of_separation_J_per_m2": "The energy to part the interface into two relaxed slabs, with the film still strained.", "shortest_distance_across_A": "The shortest distance between an atom of the substrate and one of the film.", "interface_dipole_eV": "How far joining raises the film's levels against the substrate's, from where a common vacuum level puts them."}, "search": ["the learned potential PET-MAD, with D3's dispersion, relaxed 32 placings, and has a work of separation of 0.55 J/m² for this one", "Ba₂ZrO₄ ends, before relaxing and in one cell of its face, in BaO, ZrO₂ at 2.1 Å", "PbTe ends, before relaxing and in one cell of its face, in PbTe, PbTe at 3.3 Å"], "other_endings": [], "bonding": "shortest distance across 2.36 Å (Pb–O, the film's atom first); contacts within 1.17 times their covalent radii and 0.7 Å of both atoms' shortest: Pb–O 2.3 per nm² at 2.36 Å, Te–Ba 6.9 per nm² at 3.49–3.95 Å, Pb–Ba 2.3 per nm² at 3.65 Å", "structure": {"cell_A": [[4.182, 8.363, 0.0], [-8.363, 4.182, 0.0], [0.0, 0.0, 53.76]], "symbols": "O Ba Zr O O Ba O O Ba Zr O O Ba O O Ba Zr O O Ba O O Ba Zr O O Ba O O Ba Zr O O Ba O O Ba Zr O O Ba O O Ba Zr O O Ba O O Ba Zr O O Ba O O Ba Zr O O Ba O O Ba Zr O O Ba O O Ba Zr O O Ba O O Ba Zr O O Ba O O Ba Zr O O Ba O O Ba Zr O O Ba O O Ba Zr O O Ba O Pb Te Pb Te Pb Te Pb Te Pb Te Pb Te Pb Te Pb Te Pb Te Pb Te Pb Te Pb Te Pb Te Pb Te Pb Te Pb Te Pb Te Pb Te Pb Te Pb Te Pb Te Pb Te Pb Te Pb Te Pb Te Pb Te Pb Te Pb Te", "substrate_atoms": 105, "positions_from_the_learned_potential_A": [[-4.19, 4.19, 6.77], [-2.09, 6.28, 6.88], [-4.18, 4.18, 8.83], [-2.1, 4.18, 8.83], [-4.19, 6.27, 8.84], [-2.09, 6.27, 10.84], [-4.19, 4.19, 10.98], [-2.09, 6.27, 13.44], [-4.18, 4.18, 13.58], [-2.09, 6.27, 15.56], [-4.18, 6.27, 15.56], [-2.09, 4.18, 15.56], [-4.18, 4.18, 17.54], [-2.09, 6.27, 17.68], [-4.25, 4.27, 20.11], [-2.1, 6.27, 20.28], [-4.17, 4.18, 22.25], [-2.09, 4.18, 22.15], [-4.17, 6.28, 22.39], [-2.1, 6.21, 24.29], [-4.08, 3.94, 24.26], [-4.19, 8.37, 6.77], [-2.09, 10.46, 6.88], [-4.18, 8.37, 8.83], [-2.1, 8.36, 8.83], [-4.19, 10.46, 8.84], [-2.09, 10.45, 10.84], [-4.19, 8.37, 10.98], [-2.09, 10.45, 13.44], [-4.18, 8.36, 13.58], [-2.09, 10.45, 15.56], [-4.18, 10.45, 15.56], [-2.09, 8.36, 15.56], [-4.18, 8.36, 17.54], [-2.09, 10.45, 17.68], [-4.19, 8.4, 20.25], [-2.09, 10.46, 20.29], [-4.19, 8.38, 22.34], [-2.11, 8.36, 22.33], [-4.18, 10.45, 22.46], [-1.9, 10.42, 24.29], [-4.3, 8.29, 24.55], [4.17, 8.37, 6.77], [-6.27, 6.28, 6.88], [-0.0, 0.0, 8.83], [-6.28, 4.18, 8.83], [-0.01, 2.09, 8.84], [-6.28, 6.27, 10.84], [-0.01, 0.01, 10.98], [-6.27, 6.27, 13.44], [0.0, 0.0, 13.58], [-6.27, 6.27, 15.56], [0.0, 2.09, 15.56], [-6.27, 4.18, 15.56], [0.0, 0.0, 17.54], [-6.27, 6.27, 17.68], [-4.17, 12.5, 20.24], [-6.26, 6.27, 20.3], [-4.17, 12.53, 22.33], [-6.28, 4.2, 22.33], [-0.01, 2.08, 22.37], [-6.27, 6.27, 24.26], [-8.26, 4.27, 24.55], [-0.01, 4.19, 6.77], [2.09, 6.28, 6.88], [-0.0, 4.18, 8.83], [2.09, 4.18, 8.83], [-0.01, 6.27, 8.84], [2.09, 6.27, 10.84], [-0.01, 4.19, 10.98], [2.09, 6.27, 13.44], [0.0, 4.18, 13.58], [2.09, 6.27, 15.56], [-0.0, 6.27, 15.56], [2.09, 4.18, 15.56], [0.0, 4.18, 17.54], [2.09, 6.27, 17.68], [0.05, 4.11, 20.11], [2.08, 6.26, 20.29], [-0.01, 4.18, 22.25], [-6.27, 8.34, 22.32], [0.01, 6.28, 22.13], [1.9, 6.31, 24.28], [-0.1, 4.42, 24.26], [-0.01, 8.37, 6.77], [-2.09, 2.09, 6.88], [-0.0, 8.37, 8.83], [2.09, 8.36, 8.83], [-0.01, 10.46, 8.84], [-2.09, 2.09, 10.84], [-0.01, 8.37, 10.98], [-2.09, 2.09, 13.44], [0.0, 8.36, 13.58], [-2.09, 2.09, 15.56], [0.0, 10.45, 15.56], [2.09, 8.36, 15.56], [0.0, 8.36, 17.54], [-2.09, 2.09, 17.68], [0.01, 8.36, 20.09], [-2.08, 2.07, 20.28], [-0.0, 8.36, 22.24], [2.11, 8.36, 22.33], [-0.02, 10.45, 22.11], [-2.09, 2.12, 24.29], [0.01, 8.38, 24.27], [-1.08, 6.31, 46.85], [2.06, 7.32, 46.99], [2.07, 7.33, 43.89], [-1.07, 6.27, 43.79], [-1.07, 6.29, 40.49], [2.07, 7.33, 40.49], [2.07, 7.33, 37.23], [-1.07, 6.29, 37.23], [-1.07, 6.29, 33.98], [2.07, 7.33, 33.98], [2.17, 7.31, 30.74], [-1.06, 6.23, 30.73], [-1.07, 6.22, 27.79], [1.94, 7.47, 27.57], [-3.17, 2.13, 46.85], [-0.03, 3.14, 46.99], [-0.02, 3.14, 43.89], [-3.16, 2.09, 43.79], [-3.16, 2.1, 40.49], [-0.02, 3.15, 40.49], [-0.02, 3.15, 37.23], [-3.16, 2.1, 37.23], [-3.16, 2.1, 33.98], [-0.02, 3.15, 33.98], [0.07, 3.05, 30.61], [-3.15, 2.13, 30.73], [-3.12, 2.19, 27.79], [-0.05, 3.04, 27.42], [-5.26, 8.4, 46.85], [-2.12, 9.41, 46.99], [-2.11, 9.42, 43.89], [-5.25, 8.36, 43.79], [-5.25, 8.38, 40.49], [-2.11, 9.42, 40.49], [-2.11, 9.42, 37.23], [-5.25, 8.38, 37.23], [-5.25, 8.38, 33.98], [-2.11, 9.42, 33.98], [-2.21, 9.46, 30.75], [-5.24, 8.4, 30.7], [-4.7, 8.35, 26.85], [-1.97, 9.29, 27.58], [-7.35, 4.22, 46.85], [-4.21, 5.23, 46.99], [-4.2, 5.23, 43.89], [-7.34, 4.18, 43.79], [-7.34, 4.19, 40.49], [-4.2, 5.24, 40.49], [-4.2, 5.24, 37.23], [-7.34, 4.19, 37.23], [-7.34, 4.19, 33.98], [-4.2, 5.24, 33.98], [-4.29, 5.34, 30.62], [-7.34, 4.16, 30.7], [-7.86, 4.22, 26.85], [-4.15, 5.36, 27.42]], "relaxed_positions_A": [[-4.19, 4.19, 6.77], [-2.09, 6.28, 6.88], [-4.18, 4.18, 8.83], [-2.1, 4.18, 8.83], [-4.19, 6.27, 8.84], [-2.09, 6.27, 10.84], [-4.19, 4.19, 10.98], [-2.09, 6.27, 13.44], [-4.18, 4.18, 13.58], [-2.09, 6.27, 15.56], [-4.18, 6.27, 15.56], [-2.09, 4.18, 15.56], [-4.18, 4.18, 17.54], [-2.09, 6.27, 17.68], [-4.25, 4.26, 20.11], [-2.1, 6.28, 20.29], [-4.17, 4.18, 22.25], [-2.09, 4.18, 22.15], [-4.18, 6.28, 22.38], [-2.1, 6.21, 24.3], [-4.09, 3.94, 24.26], [-4.19, 8.37, 6.77], [-2.09, 10.46, 6.88], [-4.18, 8.37, 8.83], [-2.1, 8.36, 8.83], [-4.19, 10.46, 8.84], [-2.09, 10.45, 10.84], [-4.19, 8.37, 10.98], [-2.09, 10.45, 13.44], [-4.18, 8.36, 13.58], [-2.09, 10.45, 15.56], [-4.18, 10.45, 15.56], [-2.09, 8.36, 15.56], [-4.18, 8.36, 17.54], [-2.09, 10.45, 17.68], [-4.19, 8.39, 20.24], [-2.09, 10.46, 20.3], [-4.19, 8.38, 22.33], [-2.11, 8.36, 22.32], [-4.18, 10.45, 22.45], [-1.9, 10.42, 24.29], [-4.3, 8.29, 24.55], [4.17, 8.37, 6.77], [-6.27, 6.28, 6.88], [-0.0, 0.0, 8.83], [-6.28, 4.18, 8.83], [-0.01, 2.09, 8.84], [-6.28, 6.27, 10.84], [-0.01, 0.01, 10.98], [-6.27, 6.27, 13.44], [0.0, 0.0, 13.58], [-6.27, 6.27, 15.56], [0.0, 2.09, 15.56], [-6.27, 4.18, 15.56], [0.0, 0.0, 17.54], [-6.27, 6.27, 17.68], [-4.17, 12.51, 20.24], [-6.27, 6.27, 20.3], [-4.17, 12.53, 22.33], [-6.28, 4.2, 22.32], [-0.01, 2.08, 22.37], [-6.27, 6.27, 24.27], [-8.26, 4.26, 24.55], [-0.01, 4.19, 6.77], [2.09, 6.28, 6.88], [-0.0, 4.18, 8.83], [2.09, 4.18, 8.83], [-0.01, 6.27, 8.84], [2.09, 6.27, 10.84], [-0.01, 4.19, 10.98], [2.09, 6.27, 13.44], [0.0, 4.18, 13.58], [2.09, 6.27, 15.56], [0.0, 6.27, 15.56], [2.09, 4.18, 15.56], [0.0, 4.18, 17.54], [2.09, 6.27, 17.68], [0.06, 4.12, 20.11], [2.09, 6.26, 20.3], [-0.01, 4.18, 22.25], [-6.27, 8.34, 22.32], [0.01, 6.28, 22.14], [1.9, 6.31, 24.28], [-0.09, 4.41, 24.26], [-0.01, 8.37, 6.77], [-2.09, 2.09, 6.88], [-0.0, 8.37, 8.83], [2.09, 8.36, 8.83], [-0.01, 10.46, 8.84], [-2.09, 2.09, 10.84], [-0.01, 8.37, 10.98], [-2.09, 2.09, 13.44], [0.0, 8.36, 13.58], [-2.09, 2.09, 15.56], [0.0, 10.45, 15.56], [2.09, 8.36, 15.56], [0.0, 8.36, 17.54], [-2.09, 2.09, 17.68], [0.01, 8.36, 20.1], [-2.08, 2.07, 20.29], [-0.0, 8.36, 22.24], [2.11, 8.36, 22.32], [-0.02, 10.44, 22.12], [-2.09, 2.13, 24.3], [0.01, 8.38, 24.27], [-1.07, 6.31, 46.84], [2.07, 7.32, 46.98], [2.08, 7.32, 43.88], [-1.06, 6.27, 43.78], [-1.06, 6.28, 40.48], [2.08, 7.33, 40.48], [2.08, 7.33, 37.22], [-1.06, 6.28, 37.22], [-1.06, 6.28, 33.97], [2.08, 7.33, 33.97], [2.18, 7.31, 30.76], [-1.06, 6.26, 30.75], [-1.1, 6.24, 27.81], [1.97, 7.42, 27.59], [-3.16, 2.13, 46.84], [-0.02, 3.14, 46.98], [-0.01, 3.14, 43.88], [-3.15, 2.09, 43.78], [-3.15, 2.1, 40.48], [-0.01, 3.15, 40.48], [-0.01, 3.15, 37.22], [-3.15, 2.1, 37.22], [-3.15, 2.1, 33.97], [-0.01, 3.15, 33.97], [0.08, 3.06, 30.65], [-3.15, 2.13, 30.75], [-3.1, 2.15, 27.81], [-0.06, 3.05, 27.44], [-5.25, 8.4, 46.84], [-2.11, 9.41, 46.98], [-2.1, 9.41, 43.88], [-5.24, 8.36, 43.78], [-5.24, 8.37, 40.48], [-2.1, 9.42, 40.48], [-2.1, 9.42, 37.22], [-5.24, 8.37, 37.22], [-5.24, 8.37, 33.97], [-2.1, 9.42, 33.97], [-2.2, 9.46, 30.77], [-5.24, 8.4, 30.69], [-4.72, 8.34, 26.87], [-2.0, 9.33, 27.6], [-7.34, 4.22, 46.84], [-4.2, 5.23, 46.98], [-4.19, 5.23, 43.88], [-7.34, 4.18, 43.78], [-7.33, 4.19, 40.48], [-4.2, 5.24, 40.48], [-4.2, 5.24, 37.22], [-7.33, 4.19, 37.22], [-7.33, 4.19, 33.97], [-4.2, 5.24, 33.97], [-4.28, 5.34, 30.66], [-7.33, 4.18, 30.69], [-7.84, 4.22, 26.87], [-4.14, 5.33, 27.44]], "largest_force_eV_per_A": 0.075}, "notes_on_the_results": {"warnings": ["Spin–orbit coupling may close or invert PbTe's gap, so its edges may be out by a few tenths of an eV.", "The comparison with measurements had no search of the whole zone, and took every spin–orbit shift from r²SCAN, so it doesn't test how the edges of PbTe are found here."]}, "run_times": ["structure search with the learned potential PET-MAD and D3 (161 atoms): 374 s on 16 vCPUs (AMD EPYC).", "r²SCAN+rVV10 potentials and edges of a bulk crystal in our DFT code, 2 runs (2 to 7 atoms): 8 s each on 16 vCPUs (AMD EPYC, Intel Xeon).", "HSE06 band edges of a bulk crystal in our DFT code, 2 runs (2 to 7 atoms): 7 to 9 s each on 16 vCPUs (AMD EPYC).", "r²SCAN+rVV10 relaxation of a slab in our DFT code, 3 runs (56 to 161 atoms): 44 to 503 s each on 16 vCPUs (AMD EPYC).", "r²SCAN+rVV10 single point of a slab in our DFT code, 3 runs (56 to 161 atoms): 44 to 322 s each on 16 vCPUs (AMD EPYC, Intel Xeon).", "HSE06 band edges of Ba₂ZrO₄, at listed points and over the zone, in our DFT code (7 atoms): 14 s on 16 vCPUs (AMD EPYC).", "HSE06 band edges of PbTe, at listed points and over the zone, in our DFT code (2 atoms): 8 s on 16 vCPUs (AMD EPYC).", "HSE06 band edges of PbTe over the zone, without and with spin–orbit coupling, each started from r²SCAN, in our DFT code (2 atoms): 23 s on 16 vCPUs (Intel Xeon)."]}